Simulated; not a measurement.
{"series": "Paramagnetic pairs with Al on a site of Y in bixbyite Y₂O₃, at the charge 0", "what_changes": "its partner (a small v is a vacancy)", "about": "These values are gathered from the members' own records, and the series may have further members that aren't given here. A pair of members is compared in the methods that have both. The methods disagree on it if two put it in opposite orders, each by more than any stated margin, and it's otherwise too close to tell if one is within that margin. Signs are counted likewise. A percentage is null where the mean size is within the margin. Agreement between methods doesn't show that they're right.", "quantities": [{"quantity": "the principal hyperfine coupling of ¹⁷O, for the shell and along the axis where it's largest in HSE06, in MHz", "methods_and_checks": ["These are calculated by DFT in VASP, in HSE06, a dielectric-dependent PBE0, r²SCAN and PBEsol, all at HSE06's static structure, with no spin–orbit coupling. Even in the hybrids, a small isotropic part can be off by tens of per cent or more for that reason, as each record's tests on radicals show. Each cell has one k-point. For the same spin density a coupling goes as 1/S. Against measured couplings, HSE06's median error in size was 7% for nuclei other than transition-metal guests' own, which passed our check, and 39% for those, which missed it: d³ and d⁵ ions were too small, and the d⁷ and d⁸ ions of Co, Ni and Cu too large."], "members": [{"member": "Ca_Y, S = 1/2", "note": "on site 1 of Y's 2 kinds (6 O at a mean 2.28 Å in the crystal) and site 2 of Y's 2 kinds (6 O at a mean 2.28 Å in the crystal); perhaps not the lowest state", "HSE06": -285.0, "DD-PBE0": -289.0, "r²SCAN": -306.0, "PBEsol": -198.0}, {"member": "F_O, S = 1/2", "note": "on site 2 of Y's 2 kinds (6 O at a mean 2.28 Å in the crystal)", "HSE06": -25.2, "DD-PBE0": -25.9, "r²SCAN": -27.8, "PBEsol": -21.9}, {"member": "Ge_Y, S = 1/2", "note": "on site 1 of Y's 2 kinds (6 O at a mean 2.28 Å in the crystal) and site 2 of Y's 2 kinds (6 O at a mean 2.28 Å in the crystal); never the lowest charge", "HSE06": -96.7, "DD-PBE0": -97.6, "r²SCAN": -98.2, "PBEsol": -89.6}, {"member": "H_i, S = 1/2", "note": "on site 1 of Y's 2 kinds (6 O at a mean 2.28 Å in the crystal); never the lowest charge", "HSE06": -28.2, "DD-PBE0": -28.6, "r²SCAN": -30.3, "PBEsol": -28.6}, {"member": "Hf_Y, S = 1/2", "note": "on site 1 of Y's 2 kinds (6 O at a mean 2.28 Å in the crystal) and site 2 of Y's 2 kinds (6 O at a mean 2.28 Å in the crystal)", "HSE06": -29.7, "DD-PBE0": -30.5, "r²SCAN": -32.8, "PBEsol": -26.3}, {"member": "N_O, S = 1/2", "note": "on site 2 of Y's 2 kinds (6 O at a mean 2.28 Å in the crystal)", "HSE06": -28.1, "DD-PBE0": -27.7, "r²SCAN": -33.3, "PBEsol": -33.4}, {"member": "Si_Y, S = 1/2", "note": "on site 1 of Y's 2 kinds (6 O at a mean 2.28 Å in the crystal) and site 2 of Y's 2 kinds (6 O at a mean 2.28 Å in the crystal); never the lowest charge", "HSE06": -39.3, "DD-PBE0": -39.9, "r²SCAN": -40.6, "PBEsol": -37.1}, {"member": "Zr_Y, S = 1/2", "note": "on site 1 of Y's 2 kinds (6 O at a mean 2.28 Å in the crystal) and site 2 of Y's 2 kinds (6 O at a mean 2.28 Å in the crystal); a small coupling of Zr is rough", "HSE06": -24.9, "DD-PBE0": -25.3, "r²SCAN": -27.1, "PBEsol": -24.5}], "agreement": {"margin": 1.0, "all methods": {"on_each_member's_sign": {"agree": 8, "disagree": 0}, "on_each_pair's_order": {"agree": 24, "disagree": 2, "too_close_to_tell": 2}}, "DD-PBE0 against HSE06": {"on_each_member's_sign": {"agree": 8, "disagree": 0}, "on_each_pair's_order": {"agree": 26, "disagree": 0, "too_close_to_tell": 2}, "mean_difference": -0.925, "mean_absolute_difference_as_percent_of_the_mean_size": 1.5, "mean_absolute_difference_in_changes_between_members_as_percent_of_their_mean_size": 1.6}, "r²SCAN against HSE06": {"on_each_member's_sign": {"agree": 8, "disagree": 0}, "on_each_pair's_order": {"agree": 25, "disagree": 0, "too_close_to_tell": 3}, "mean_difference": -4.88, "mean_absolute_difference_as_percent_of_the_mean_size": 7.0, "mean_absolute_difference_in_changes_between_members_as_percent_of_their_mean_size": 7.2}, "PBEsol against HSE06": {"on_each_member's_sign": {"agree": 8, "disagree": 0}, "on_each_pair's_order": {"agree": 24, "disagree": 2, "too_close_to_tell": 2}, "mean_difference": 12.2, "mean_absolute_difference_as_percent_of_the_mean_size": 19.6, "mean_absolute_difference_in_changes_between_members_as_percent_of_their_mean_size": 31.3}}}, {"quantity": "the principal hyperfine coupling of ⁸⁹Y, for the shell and along the axis where it's largest in HSE06, in MHz", "methods_and_checks": ["These are calculated by DFT in VASP, in HSE06, a dielectric-dependent PBE0, r²SCAN and PBEsol, all at HSE06's static structure, with no spin–orbit coupling. Even in the hybrids, a small isotropic part can be off by tens of per cent or more for that reason, as each record's tests on radicals show. Each cell has one k-point. For the same spin density a coupling goes as 1/S. Against measured couplings, HSE06's median error in size was 7% for nuclei other than transition-metal guests' own, which passed our check, and 39% for those, which missed it: d³ and d⁵ ions were too small, and the d⁷ and d⁸ ions of Co, Ni and Cu too large."], "members": [{"member": "Ca_Y, S = 1/2", "note": "on site 1 of Y's 2 kinds (6 O at a mean 2.28 Å in the crystal) and site 2 of Y's 2 kinds (6 O at a mean 2.28 Å in the crystal); perhaps not the lowest state", "HSE06": 9.79, "DD-PBE0": 9.79, "r²SCAN": 9.58, "PBEsol": 8.07}, {"member": "F_O, S = 1/2", "note": "on site 2 of Y's 2 kinds (6 O at a mean 2.28 Å in the crystal)", "HSE06": -84.6, "DD-PBE0": -85.0, "r²SCAN": -82.3, "PBEsol": -86.5}, {"member": "Ge_Y, S = 1/2", "note": "on site 1 of Y's 2 kinds (6 O at a mean 2.28 Å in the crystal) and site 2 of Y's 2 kinds (6 O at a mean 2.28 Å in the crystal); never the lowest charge", "HSE06": -8.6, "DD-PBE0": -8.54, "r²SCAN": -9.65, "PBEsol": -10.5}, {"member": "H_i, S = 1/2", "note": "on site 1 of Y's 2 kinds (6 O at a mean 2.28 Å in the crystal); never the lowest charge", "HSE06": -73.7, "DD-PBE0": -74.2, "r²SCAN": -73.6, "PBEsol": -70.6}, {"member": "Hf_Y, S = 1/2", "note": "on site 1 of Y's 2 kinds (6 O at a mean 2.28 Å in the crystal) and site 2 of Y's 2 kinds (6 O at a mean 2.28 Å in the crystal)", "HSE06": -64.8, "DD-PBE0": -64.8, "r²SCAN": -62.8, "PBEsol": -70.2}, {"member": "N_O, S = 1/2", "note": "on site 2 of Y's 2 kinds (6 O at a mean 2.28 Å in the crystal)", "HSE06": -20.0, "DD-PBE0": -20.3, "r²SCAN": -19.7, "PBEsol": -14.6}, {"member": "Si_Y, S = 1/2", "note": "on site 1 of Y's 2 kinds (6 O at a mean 2.28 Å in the crystal) and site 2 of Y's 2 kinds (6 O at a mean 2.28 Å in the crystal); never the lowest charge", "HSE06": -94.9, "DD-PBE0": -95.4, "r²SCAN": -97.3, "PBEsol": -92.6}, {"member": "Zr_Y, S = 1/2", "note": "on site 1 of Y's 2 kinds (6 O at a mean 2.28 Å in the crystal) and site 2 of Y's 2 kinds (6 O at a mean 2.28 Å in the crystal); a small coupling of Zr is rough", "HSE06": -58.7, "DD-PBE0": -59.2, "r²SCAN": -57.2, "PBEsol": -56.5}], "agreement": {"margin": 1.0, "all methods": {"on_each_member's_sign": {"agree": 8, "disagree": 0}, "on_each_pair's_order": {"agree": 27, "disagree": 0, "too_close_to_tell": 1}}, "DD-PBE0 against HSE06": {"on_each_member's_sign": {"agree": 8, "disagree": 0}, "on_each_pair's_order": {"agree": 28, "disagree": 0}, "mean_difference": -0.268, "mean_absolute_difference_as_percent_of_the_mean_size": 0.5, "mean_absolute_difference_in_changes_between_members_as_percent_of_their_mean_size": 0.6}, "r²SCAN against HSE06": {"on_each_member's_sign": {"agree": 8, "disagree": 0}, "on_each_pair's_order": {"agree": 28, "disagree": 0}, "mean_difference": 0.318, "mean_absolute_difference_as_percent_of_the_mean_size": 2.4, "mean_absolute_difference_in_changes_between_members_as_percent_of_their_mean_size": 4.2}, "PBEsol against HSE06": {"on_each_member's_sign": {"agree": 8, "disagree": 0}, "on_each_pair's_order": {"agree": 27, "disagree": 0, "too_close_to_tell": 1}, "mean_difference": 0.26, "mean_absolute_difference_as_percent_of_the_mean_size": 5.8, "mean_absolute_difference_in_changes_between_members_as_percent_of_their_mean_size": 9.1}}}]}